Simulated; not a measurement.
{"series": "Pairs of Sc on a site of Zr with a defect on a site of O in monoclinic ZrO2, at the charge -1", "what_changes": "the partner", "about": "These values are gathered from the members' own records, and the series may have further members that aren't given here. A pair of members is compared in the methods that have both. The methods disagree on it if two put it in opposite orders, each by more than any stated margin, and it's otherwise too close to tell if one is within that margin. Signs are counted likewise. A percentage is null where the mean size is within the margin. Agreement between methods doesn't show that they're right.", "quantities": [{"quantity": "the relaxation volume with the Fermi level tied to the valence band's edge, in Å³", "methods_and_checks": ["Plane-wave PAW DFT, from supercells' stresses, with each method on its own lattice. Against measurements, and as a share of their mean size, HSE06 missed the volumes of 12 dopants in Si, Ge, GaAs and diamond by 20% on average, the pressure shifts of 16 levels in Si, Ge, GaAs and InP by 19%, and the traceless dipoles of 6 defects in Si and diamond by 26%, with every clear sign right. Most of those levels' shifts are largely the band's own. No other host was checked, and so no oxide or nitride."], "members": [{"member": "Cl on a site of O", "HSE06": 7.2, "DD-r²SCAN": 6.8, "r²SCAN": 6.4}, {"member": "a vacancy of O", "HSE06": -1.0, "DD-r²SCAN": -0.4, "r²SCAN": -0.7}], "agreement": {"margin": 0.7, "all methods": {"on_each_member's_sign": {"agree": 1, "disagree": 0, "too_close_to_tell": 1}, "on_each_pair's_order": {"agree": 1, "disagree": 0}}, "DD-r²SCAN against HSE06": {"on_each_member's_sign": {"agree": 1, "disagree": 0, "too_close_to_tell": 1}, "on_each_pair's_order": {"agree": 1, "disagree": 0}, "mean_difference": 0.1, "mean_absolute_difference_as_percent_of_the_mean_size": 12.2, "mean_absolute_difference_in_changes_between_members_as_percent_of_their_mean_size": 12.2}, "r²SCAN against HSE06": {"on_each_member's_sign": {"agree": 1, "disagree": 0, "too_close_to_tell": 1}, "on_each_pair's_order": {"agree": 1, "disagree": 0}, "mean_difference": -0.25, "mean_absolute_difference_as_percent_of_the_mean_size": 13.4, "mean_absolute_difference_in_changes_between_members_as_percent_of_their_mean_size": 13.4}}}]}